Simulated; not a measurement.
{"formula": "Zr4VGa3", "space_group": "I4/mcm", "property": "magnetic ground state among collinear orders", "method": {"name": "r²SCAN", "program": "dft", "known_error": "On metals of V to Ni other than oxides and halides in our tests, it told rightly whether a magnet has a net moment or is an antiferromagnet in 82 of 96, made strong magnets' net moments 14% too large on average, and gave moments to 13 of 22 that have no magnetic order. Its competing phases and elements may have used any of our builds. Put on one zero, their energies agreed within 0.13 meV per atom in nine of ten, but about one magnetic run in fifty ended in another state."}, "notes": ["The moments are spins alone, and a site's is that within a sphere whose radius is about 0.4 of its atom's shortest bond.", "The polarisation is averaged over about 0.1 eV.", "Moments that are too large can reverse the polarisation's sign, as they do in iron.", "In our tests r²SCAN made most magnetic metals' net moments too large, a few by over half. A weak moment can be several times too large, and even a large one may not be real."], "caution": "Some of these results are doubtful; see the notes after them.", "values": {"magnetic_order": "ferrimagnetic", "kind_of_order_is_decided_in_this_method": true, "net_moment_μB_per_formula_unit": 1.91, "magnetisation_T": 0.15, "site_moments_μB": {"Zr": 0.3, "V": [1.73, -1.87]}, "spin_polarisation_at_fermi_level_percent": 6, "list_of_orders": [{"order": "the ground state's order (spins opposed in all of the V–V pairs at 2.67 Å and half at 7.53 Å)", "energy_meV_per_magnetic_atom": -42}, {"order": "spins opposed in none of the V–V pairs at 2.67 Å and all at 7.53 Å", "energy_meV_per_magnetic_atom": -35}, {"order": "spins opposed in all of the V–V pairs at 2.67 Å and none at 7.53 Å", "energy_meV_per_magnetic_atom": -26}, {"order": "spins opposed in none of the V–V pairs at 2.67 Å and half at 7.53 Å", "energy_meV_per_magnetic_atom": -16.0}, {"order": "parallel spins on V", "energy_meV_per_magnetic_atom": 0}]}, "structure": {"cell": {"a": 10.672, "c": 5.318}, "sites": [["Zr", "16k", 0.0825, 0.2213, 0], ["V", "4b", 0, 0.5, 0.25], ["Ga", "4a", 0, 0, 0.25], ["Ga", "8h", 0.1535, 0.6535, 0]], "relaxed_in": "r²SCAN", "starting_structure": "a guess, made by putting other elements into another crystal's structure, and relaxing or resizing it with learned potentials"}, "ground_state": {"method": "r²SCAN", "program": "dft", "energy_above_hull_meV_per_atom": 23}, "notes_on_the_results": {"notes": ["By their coarse meshes of k-points, the list's energies can be several meV off.", "Spins are opposed in all of the V–V pairs at 2.66 Å.", "This is the lowest state found from nine collinear starts. The list's distances and energies, per V, are from rougher runs with fewer k-points, on the structure relaxed from parallel spins. With the two compared states relaxed and with the full k-points, this state lies 51 meV per V below the state whose large V spins are parallel. The list leaves out further states, from −2.1 up.", "In its magnetic order, a distortion shifts atoms by up to 0.03 Å, which is averaged out in the structure that is given."]}}